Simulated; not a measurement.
{"series": "Adsorption of C4F6 on H-ended (100) faces", "what_changes": "the semiconductor", "about": "These values are gathered from the members' own records, and the series may have further members that aren't given here. A pair of members is compared in the methods that have both. The methods disagree on it if two put it in opposite orders, each by more than any stated margin, and it's otherwise too close to tell if one is within that margin. Signs are counted likewise. A percentage is null where the mean size is within the margin. Agreement between methods doesn't show that they're right.", "quantities": [{"quantity": "adsorption energy, in eV", "methods_and_checks": ["Plane-wave PAW DFT, with one adsorbate in a periodic slab's cell. A learned potential proposed the poses, r²SCAN+rVV10 relaxed the best, and the other functionals took its lowest structure, which they relaxed again on metals and left as it was elsewhere, so another form may be lower in them. Each value is for the lowest structure found in which the adsorbate stays whole, counted from the clean slab and the free adsorbate, and is negative for binding. A member that reacted in every start, or in effect in its lowest structure, is missing. Reactions weren't searched for and no barrier was calculated, so a member with no remark on a lower product may be only metastable too. Members can also differ in their cell, as each one's coverage shows, and unlike surfaces in their slab's thickness and in how fully they're ended."], "members": [{"member": "Si(100)-(2×1), with one H on each dimer atom", "note": "0.8 per nm²; no bond to the surface; the search also met a lower product of a reaction, at -2.51 eV in r²SCAN+rVV10; its class is unchecked against measurements", "r²SCAN+rVV10": -0.32, "rev-vdW-DF2": -0.27, "RPBE-D3": -0.2, "HSE06-D3": -0.3, "ωB97M-V": -0.37}, {"member": "Si₀.₅Ge₀.₅(100)-(2×1), with one H on each dimer atom", "note": "0.8 per nm²; no bond to the surface; the search also met a lower product of a reaction, at -1.05 eV in r²SCAN+rVV10; its class is unchecked against measurements", "r²SCAN+rVV10": -0.34, "rev-vdW-DF2": -0.28, "RPBE-D3": -0.23, "HSE06-D3": -0.32, "ωB97M-V": -0.38}, {"member": "Ge(100)-(2×1), with one H on each dimer atom", "note": "0.8 per nm²; no bond to the surface; the search also met a lower product of a reaction, at -2.47 eV in r²SCAN+rVV10; its class is unchecked against measurements", "r²SCAN+rVV10": -0.35, "rev-vdW-DF2": -0.27, "RPBE-D3": -0.21, "HSE06-D3": -0.32, "ωB97M-V": -0.39}], "agreement": {"margin": 0.05, "all methods": {"on_each_member's_sign": {"agree": 3, "disagree": 0}, "on_each_pair's_order": {"agree": 0, "disagree": 0, "too_close_to_tell": 3}}, "rev-vdW-DF2 against r²SCAN+rVV10": {"on_each_member's_sign": {"agree": 3, "disagree": 0}, "on_each_pair's_order": {"agree": 0, "disagree": 0, "too_close_to_tell": 3}, "mean_difference": 0.0633, "mean_absolute_difference_as_percent_of_the_mean_size": 18.8, "mean_absolute_difference_in_changes_between_members_as_percent_of_their_mean_size": null}, "RPBE-D3 against r²SCAN+rVV10": {"on_each_member's_sign": {"agree": 3, "disagree": 0}, "on_each_pair's_order": {"agree": 0, "disagree": 0, "too_close_to_tell": 3}, "mean_difference": 0.123, "mean_absolute_difference_as_percent_of_the_mean_size": 36.6, "mean_absolute_difference_in_changes_between_members_as_percent_of_their_mean_size": null}, "HSE06-D3 against r²SCAN+rVV10": {"on_each_member's_sign": {"agree": 3, "disagree": 0}, "on_each_pair's_order": {"agree": 0, "disagree": 0, "too_close_to_tell": 3}, "mean_difference": 0.0233, "mean_absolute_difference_as_percent_of_the_mean_size": 6.9, "mean_absolute_difference_in_changes_between_members_as_percent_of_their_mean_size": null}, "ωB97M-V against r²SCAN+rVV10": {"on_each_member's_sign": {"agree": 3, "disagree": 0}, "on_each_pair's_order": {"agree": 0, "disagree": 0, "too_close_to_tell": 3}, "mean_difference": -0.0433, "mean_absolute_difference_as_percent_of_the_mean_size": 12.9, "mean_absolute_difference_in_changes_between_members_as_percent_of_their_mean_size": null}}}]}